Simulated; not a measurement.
{"material": "I4/mcm Ta₅Si₃(110) on R-3c AlF₃(01-12)", "family": "metals on semiconductors and insulators", "design": {"substrate": "AlF3", "film": "Ta5Si3", "fit": 1}, "method": "One abrupt interface between two stoichiometric slabs in vacuum, at 0 K, with the film strained to the substrate. Indices are on the axes of each space group's standard setting. Each crystal was relaxed beforehand in r²SCAN+rVV10 in VASP. The learned potential PET-MAD ranked its faces and endings, and with D3 chose the arrangement, and but for magnetic metals and some other magnets set the film's thinning and inner displacements and each slab's far face, which DFT holds as they are. r²SCAN+rVV10 in our DFT code (PAW, 480 eV, dipole correction) relaxed up to 6 Å on each side of the interface, and the same atoms of each slab alone, for up to three pairs of endings. The values are those of the pair with the highest work of separation less the cost of its two cuts, which is the potential's less what the bare slabs gain in DFT. Band edges are those of the unstrained bulk crystals in HSE06, plus any spin–orbit shift from r²SCAN in VASP, lined up by the atoms' potentials in each slab's middle, and followed to the interface along any field there.", "check_against_measurements": {"summary": "The barriers were compared with published measurements on 249 pairs, whatever face was measured and with a pair's two barriers related by its measured gap, and were 0.45 eV off for electrons and 0.53 for holes (root mean square), with the largest misses on wide gaps. Their differences between two substrates under one metal beat predicting none, though for electrons only narrowly without the gaps of over 5 eV, but those between two metals on one substrate didn't: they were 0.44 eV off against 0.38, though 70% of those measured at 0.2 eV or more had the right sign. The works were compared with those of 62 pairs, mostly from liquid drops on ceramics or glass and then raised by 28% (the median by which the solid metals' calculated surface energies exceed their liquids' measured surface tensions), and were 0.76 J/m² too high on average, most of all on nitrides, SiC and diamond, and their differences were worse than predicting none (1.04 against 0.54 J/m²). The dipole is unchecked. Where two metals' barriers were calculated to differ by 0.65 eV or more, the measured difference was typically a third of that, so a ranking of metals is the calculation's, and may not hold in real contacts. The 25 electron barriers that were calculated at 0.6 eV or less, with 1.5 eV or more for holes, were 0.5 eV too low on average. About a fifth of the library was added after this comparison: most of its magnets, ordered alloys and semimetals, every crystal of over 24 atoms, and those with Pr, Nd or a noble gas. Eleven electron barriers with those metals, seven of them Cr's, were then 0.77 eV off, or 0.43 without Cr on BN, which was 2.2 eV too low. Three more were stopped unfinished.", "properties": {"electron barrier": {"bar": "missed, with an error in a change of substrate of 0.63 eV, against a bar of 0.40 and 1.31 for predicting no change", "least_change_taken_as_resolved": "0.65 eV"}, "hole barrier": {"bar": "missed, with an error in a change of substrate of 0.80 eV, against a bar of 0.40 and 1.71 for predicting no change", "least_change_taken_as_resolved": "0.8 eV"}}, "failed": {"a barrier's change between two metals on one substrate": "an error of 0.44 eV, against a bar of 0.40 and 0.38 for predicting no change", "work of separation": "an error in a change of 1.04 J/m², against a bar of 0.45 and 0.54 for predicting no change"}}, "known_limit": "Against measurements of liquid metals on crystals with a gap, this method's works of separation did worse than predicting no change. They are those of ideal, clean faces, and can be many times the measured ones, above all on diamond, SiC and nitrides. Our DFT code often warns that a k-mesh, which is shifted off Γ, lacks the crystal's symmetry. For 107 bulk crystals with that warning, the HSE06 gaps were within 0.1 eV of VASP's. Its effect on the slabs is untested.", "warnings": ["Nothing tests how far the two crystals would react in time, or whether this interface could be grown. Other faces, endings or oxygen contents can give very different values."], "caution": "Some of these results are doubtful; see the notes after them.", "substrate": {"formula": "AlF3", "space_group": "R-3c", "lattice_lengths_A": [4.795, 4.795, 12.48], "face": "(01-12)", "cells_in_the_ending": 1, "outer_planes_before_relaxing": "F, F₂ at 1.4 Å, Al₂ at 1.7 Å, F₂ at 2.1 Å (the cut goes through a plane of F₂, and leaves it partly filled, with F)", "on_the_relaxed_bare_face": "each element's outermost atom lies at a depth of 0.0 Å for F and 1.6 Å for Al", "hse06_gap_eV": 10.75, "r2scan_rvv10_gap_without_spin_orbit_coupling_eV": 9.22, "spin_orbit_coupling_included": false, "bare_ionisation_energy_eV": 13.58, "bare_electron_affinity_eV": 2.83}, "film": {"formula": "Ta5Si3", "space_group": "I4/mcm", "lattice_lengths_A": [9.935, 9.935, 5.081], "face": "(110)", "cells_in_the_ending": 1, "outer_planes_before_relaxing": "Ta₂, Ta₂Si at 1.0 Å, Si₂ at 2.1 Å", "on_the_relaxed_bare_face": "each element's outermost atom lies at a depth of 0.0 Å for Ta and 0.5 Å for Si", "note": "The lattice lengths are the unstrained crystal's, and the bare levels the strained film's.", "bare_work_function_eV": 4.22}, "fit": "2 cells of Ta₅Si₃(110) on 3 of AlF₃(01-12), with [001] along [01-1-1], in 71.9 Å² and 208 atoms; the film is strained by +2.4% and −1.7% in the plane and −0.1% along its normal", "values": {"electron_barrier_eV": 2.53, "hole_barrier_eV": 8.22, "work_of_separation_J_per_m2": 0.76, "shortest_distance_across_A": 2.02, "interface_dipole_eV": -1.13}, "standard_errors": {}, "definitions": {"electron_barrier_eV": "The substrate's conduction edge less the Fermi level.", "hole_barrier_eV": "The Fermi level less the substrate's valence edge.", "work_of_separation_J_per_m2": "The energy to part the interface into two relaxed slabs, with the film still strained.", "shortest_distance_across_A": "The shortest distance between an atom of the substrate and one of the film.", "interface_dipole_eV": "How far joining raises the film's levels against the substrate's, from where a common vacuum level puts them."}, "search": ["the learned potential PET-MAD, with D3's dispersion, relaxed 32 placings of 3 pairs of endings, and has a work of separation of 0.95 J/m² for this one", "AlF₃ ends, before relaxing and in one cell of its face, in F, F₂ at 1.4 Å, Al₂ at 1.7 Å, F₂ at 2.1 Å (the cut goes through a plane of F₂, and leaves it partly filled, with F)", "Ta₅Si₃ ends, before relaxing and in one cell of its face, in Ta₂, Ta₂Si at 1.0 Å, Si₂ at 2.1 Å"], "other_endings": ["in the same DFT with Ta₅Si₃ ending in Ta₂Si, Ta₂ at 1.1 Å, Ta₂Si₂ at 2.5 Å, which ranks 0.08 J/m² behind: electron barrier 3.27 eV, hole barrier 7.48 eV, dipole −1.96 eV and work of separation 0.70 J/m², with a bare work function of 4.14 eV for Ta₅Si₃ and Ta–F nearest across (its joined cell's furthest atom, of F, moved 0.94 Å)", "in the same DFT with Ta₅Si₃ ending in Si₂, Ta₂Si at 1.1 Å, Ta₂ at 2.1 Å, which ranks 0.31 J/m² behind: electron barrier 2.77 eV, hole barrier 7.98 eV, dipole −0.68 eV and work of separation 0.46 J/m², with a bare work function of 4.91 eV for Ta₅Si₃ and Si–F nearest across (its joined cell's furthest atom, of F, moved 0.55 Å)"], "bonding": "shortest distance across 2.02 Å (Ta–F, the film's atom first); contacts within 1.17 times their covalent radii and 0.7 Å of both atoms' shortest: Ta–F 2.8 per nm² at 2.02–2.06 Å, Ta–Al 1.4 per nm² at 3.38 Å", "structure": {"cell_A": [[0.0, 4.997, 0.0], [-14.385, 0.0, 0.0], [0.0, 0.0, 50.4]], "symbols": "F F F Al Al F F F F F F Al Al F F F F F F Al Al F F F F F F Al Al F F F F F F Al Al F F F F F F Al Al F F F F F F Al Al F F F F F F Al Al F F F F F F Al Al F F F F F F Al Al F F F F F F Al Al F F F F F F Al Al F F F F F F Al Al F F F F F F Al Al F F F F F F Al Al F F F F F F Al Al F F F F F F Al Al F F F F F F Al Al F F F Ta Ta Si Si Ta Ta Si Ta Ta Si Si Ta Ta Si Ta Ta Ta Ta Si Si Ta Ta Si Ta Ta Si Si Ta Ta Si Ta Ta Ta Ta Si Si Ta Ta Si Ta Ta Si Si Ta Ta Si Ta Ta Ta Ta Si Si Ta Ta Si Ta Ta Si Si Ta Ta Si Ta Ta", "substrate_atoms": 144, "positions_from_the_learned_potential_A": [[-5.28, 1.12, 7.48], [-8.07, 2.05, 8.86], [-8.48, 4.5, 8.81], [-4.76, 0.99, 9.06], [-7.2, 3.46, 9.41], [-6.16, 4.88, 9.53], [-5.74, 2.48, 9.57], [-7.74, 3.39, 11.06], [-9.12, 0.88, 10.92], [-5.76, 4.3, 12.36], [-6.24, 1.81, 12.36], [-7.19, 3.29, 12.76], [-4.79, 0.79, 12.68], [-8.63, 2.27, 13.07], [-8.15, 4.77, 13.07], [-5.28, 0.69, 14.45], [-6.71, 3.19, 14.45], [-8.15, 1.61, 15.83], [-8.63, 4.11, 15.83], [-4.8, 0.59, 16.18], [-7.19, 3.09, 16.18], [-6.24, 4.57, 16.53], [-5.75, 2.07, 16.53], [-7.68, 2.99, 17.91], [-9.11, 0.49, 17.91], [-5.75, 3.91, 19.29], [-6.24, 1.41, 19.29], [-7.19, 2.89, 19.64], [-4.8, 0.4, 19.64], [-8.63, 1.88, 19.99], [-8.15, 4.38, 19.99], [-5.28, 0.3, 21.37], [-6.71, 2.8, 21.37], [-8.12, 1.2, 22.78], [-8.62, 3.69, 22.78], [-4.78, 0.19, 23.03], [-7.17, 2.69, 23.11], [-6.2, 4.17, 23.5], [-5.72, 1.66, 23.49], [-7.66, 2.59, 24.91], [-9.06, 0.08, 24.8], [-5.75, 3.54, 26.23], [-6.25, 0.95, 26.23], [-7.19, 2.48, 26.68], [-9.54, 0.01, 26.44], [-8.68, 1.44, 26.99], [-8.22, 3.98, 27.01], [-6.65, 2.38, 28.27], [-0.48, 1.12, 7.48], [-3.28, 2.05, 8.86], [-3.69, 4.5, 8.81], [-14.35, 0.99, 9.06], [-2.4, 3.46, 9.41], [-1.37, 4.88, 9.53], [-0.94, 2.48, 9.57], [-2.94, 3.39, 11.06], [-4.33, 0.88, 10.92], [-0.96, 4.3, 12.36], [-1.44, 1.81, 12.36], [-2.39, 3.29, 12.76], [-14.38, 0.79, 12.68], [-3.84, 2.27, 13.07], [-3.35, 4.77, 13.07], [-0.48, 0.69, 14.45], [-1.91, 3.19, 14.45], [-3.35, 1.61, 15.83], [-3.84, 4.11, 15.83], [-0.0, 0.59, 16.18], [-2.4, 3.09, 16.18], [-1.44, 4.57, 16.53], [-0.96, 2.07, 16.53], [-2.88, 2.99, 17.91], [-4.31, 0.49, 17.91], [-0.96, 3.91, 19.29], [-1.44, 1.41, 19.29], [-2.4, 2.89, 19.64], [-0.0, 0.4, 19.64], [-3.84, 1.88, 19.99], [-3.35, 4.38, 19.99], [-0.48, 0.3, 21.37], [-1.91, 2.8, 21.37], [-3.32, 1.2, 22.75], [-3.83, 3.68, 22.77], [-14.38, 0.19, 23.04], [-2.38, 2.68, 23.08], [-1.42, 4.16, 23.5], [-0.94, 1.66, 23.5], [-2.85, 2.59, 24.9], [-4.18, 0.1, 24.76], [-1.01, 3.56, 26.4], [-1.44, 0.99, 26.38], [-2.47, 2.49, 26.65], [-4.79, 4.99, 26.36], [-3.91, 1.42, 26.96], [-3.47, 3.97, 27.02], [-2.03, 2.39, 28.36], [-10.07, 1.12, 7.48], [-12.87, 2.05, 8.86], [-13.28, 4.5, 8.81], [-9.56, 0.99, 9.06], [-11.99, 3.46, 9.41], [-10.96, 4.88, 9.53], [-10.54, 2.48, 9.57], [-12.53, 3.39, 11.06], [-13.92, 0.88, 10.92], [-10.55, 4.3, 12.36], [-11.03, 1.81, 12.36], [-11.98, 3.29, 12.76], [-9.58, 0.79, 12.68], [-13.43, 2.27, 13.07], [-12.94, 4.77, 13.07], [-10.07, 0.69, 14.45], [-11.5, 3.19, 14.45], [-12.94, 1.61, 15.83], [-13.43, 4.11, 15.83], [-9.59, 0.59, 16.18], [-11.99, 3.09, 16.18], [-11.03, 4.57, 16.53], [-10.55, 2.07, 16.53], [-12.47, 2.99, 17.91], [-13.9, 0.49, 17.91], [-10.55, 3.91, 19.29], [-11.03, 1.41, 19.29], [-11.99, 2.89, 19.64], [-9.59, 0.4, 19.64], [-13.43, 1.88, 19.99], [-12.94, 4.38, 19.99], [-10.07, 0.3, 21.37], [-11.5, 2.8, 21.37], [-12.92, 1.2, 22.78], [-13.42, 3.69, 22.79], [-9.58, 0.19, 23.04], [-11.96, 2.69, 23.09], [-11.01, 4.17, 23.49], [-10.53, 1.66, 23.49], [-12.44, 2.59, 24.92], [-13.83, 0.08, 24.8], [-10.59, 3.57, 26.43], [-11.03, 0.99, 26.38], [-12.03, 2.49, 26.67], [-14.36, 5.0, 26.42], [-13.48, 1.42, 27.01], [-13.06, 3.96, 27.06], [-11.61, 2.38, 28.38], [-13.95, 1.1, 42.8], [-13.96, 3.61, 42.79], [-11.63, 4.86, 42.92], [-1.89, 4.86, 42.91], [-11.41, 2.36, 41.61], [-2.11, 2.36, 41.62], [-13.95, 2.35, 40.57], [-1.03, 4.86, 40.37], [-12.49, 4.85, 40.37], [-3.16, 3.61, 39.48], [-3.16, 1.11, 39.48], [-12.46, 2.35, 38.43], [-1.06, 2.36, 38.43], [-13.95, 4.86, 38.26], [-2.12, 4.86, 37.37], [-11.4, 4.85, 37.37], [-13.96, 3.6, 35.93], [-13.95, 1.11, 35.93], [-11.59, 2.36, 35.93], [-1.93, 2.35, 35.93], [-11.41, 4.85, 34.54], [-2.1, 4.86, 34.54], [-13.95, 4.85, 33.63], [-1.01, 2.36, 33.39], [-12.51, 2.35, 33.38], [-3.16, 1.12, 32.53], [-3.16, 3.59, 32.53], [-12.43, 4.86, 31.49], [-1.09, 4.86, 31.5], [-13.96, 2.35, 31.03], [-2.31, 2.36, 30.43], [-11.21, 2.35, 30.41], [-6.76, 3.6, 42.8], [-6.76, 1.12, 42.79], [-4.44, 2.36, 42.92], [-9.08, 2.36, 42.91], [-4.22, 4.85, 41.61], [-9.31, 4.86, 41.62], [-6.76, 4.85, 40.57], [-8.23, 2.36, 40.37], [-5.29, 2.36, 40.37], [-10.36, 1.11, 39.48], [-10.36, 3.61, 39.48], [-5.27, 4.85, 38.43], [-8.25, 4.86, 38.43], [-6.76, 2.36, 38.26], [-9.32, 2.36, 37.37], [-4.21, 2.35, 37.37], [-6.76, 1.11, 35.93], [-6.76, 3.61, 35.93], [-4.4, 4.86, 35.93], [-9.13, 4.85, 35.93], [-4.23, 2.36, 34.54], [-9.29, 2.36, 34.54], [-6.76, 2.36, 33.62], [-8.2, 4.86, 33.38], [-5.32, 4.85, 33.38], [-10.36, 3.59, 32.52], [-10.36, 1.12, 32.52], [-5.22, 2.36, 31.48], [-8.3, 2.36, 31.47], [-6.76, 4.85, 31.01], [-9.49, 4.86, 30.53], [-4.04, 4.85, 30.55]], "relaxed_positions_A": [[-5.28, 1.12, 7.48], [-8.07, 2.05, 8.86], [-8.48, 4.5, 8.81], [-4.76, 0.99, 9.06], [-7.2, 3.46, 9.41], [-6.16, 4.88, 9.53], [-5.74, 2.48, 9.57], [-7.74, 3.39, 11.06], [-9.12, 0.88, 10.92], [-5.76, 4.3, 12.36], [-6.24, 1.81, 12.36], [-7.19, 3.29, 12.76], [-4.79, 0.79, 12.68], [-8.63, 2.27, 13.07], [-8.15, 4.77, 13.07], [-5.28, 0.69, 14.45], [-6.71, 3.19, 14.45], [-8.15, 1.61, 15.83], [-8.63, 4.11, 15.83], [-4.8, 0.59, 16.18], [-7.19, 3.09, 16.18], [-6.24, 4.57, 16.53], [-5.75, 2.07, 16.53], [-7.68, 2.99, 17.91], [-9.11, 0.49, 17.91], [-5.75, 3.91, 19.29], [-6.24, 1.41, 19.29], [-7.19, 2.89, 19.64], [-4.8, 0.4, 19.64], [-8.63, 1.88, 19.99], [-8.15, 4.38, 19.99], [-5.28, 0.3, 21.37], [-6.71, 2.8, 21.37], [-8.15, 1.21, 22.82], [-8.63, 3.71, 22.81], [-4.79, 0.19, 23.07], [-7.19, 2.69, 23.15], [-6.2, 4.18, 23.47], [-5.72, 1.67, 23.45], [-7.59, 2.6, 24.89], [-9.21, 0.07, 24.9], [-5.73, 3.54, 26.25], [-6.22, 0.99, 26.26], [-7.21, 2.51, 26.71], [-9.64, 0.02, 26.8], [-8.69, 1.54, 26.89], [-8.15, 4.02, 26.92], [-6.67, 2.38, 28.3], [-0.48, 1.12, 7.48], [-3.28, 2.05, 8.86], [-3.69, 4.5, 8.81], [-14.35, 0.99, 9.06], [-2.4, 3.46, 9.41], [-1.37, 4.88, 9.53], [-0.94, 2.48, 9.57], [-2.94, 3.39, 11.06], [-4.33, 0.88, 10.92], [-0.96, 4.3, 12.36], [-1.44, 1.81, 12.36], [-2.39, 3.29, 12.76], [-14.38, 0.79, 12.68], [-3.84, 2.27, 13.07], [-3.35, 4.77, 13.07], [-0.48, 0.69, 14.45], [-1.91, 3.19, 14.45], [-3.35, 1.61, 15.83], [-3.84, 4.11, 15.83], [0.0, 0.59, 16.18], [-2.4, 3.09, 16.18], [-1.44, 4.57, 16.53], [-0.96, 2.07, 16.53], [-2.88, 2.99, 17.91], [-4.31, 0.49, 17.91], [-0.96, 3.91, 19.29], [-1.44, 1.41, 19.29], [-2.4, 2.89, 19.64], [0.0, 0.4, 19.64], [-3.84, 1.88, 19.99], [-3.35, 4.38, 19.99], [-0.48, 0.3, 21.37], [-1.91, 2.8, 21.37], [-3.33, 1.2, 22.73], [-3.83, 3.7, 22.73], [-14.38, 0.19, 23.05], [-2.4, 2.69, 23.1], [-1.44, 4.17, 23.46], [-0.96, 1.66, 23.46], [-2.92, 2.6, 24.84], [-4.22, 0.09, 24.78], [-1.04, 3.58, 26.21], [-1.48, 0.99, 26.18], [-2.45, 2.5, 26.57], [-4.8, 5.0, 26.42], [-3.86, 1.43, 26.95], [-3.44, 3.97, 26.99], [-1.8, 2.38, 28.19], [-10.07, 1.12, 7.48], [-12.87, 2.05, 8.86], [-13.28, 4.5, 8.81], [-9.56, 0.99, 9.06], [-11.99, 3.46, 9.41], [-10.96, 4.88, 9.53], [-10.54, 2.48, 9.57], [-12.53, 3.39, 11.06], [-13.92, 0.88, 10.92], [-10.55, 4.3, 12.36], [-11.03, 1.81, 12.36], [-11.98, 3.29, 12.76], [-9.58, 0.79, 12.68], [-13.43, 2.27, 13.07], [-12.94, 4.77, 13.07], [-10.07, 0.69, 14.45], [-11.5, 3.19, 14.45], [-12.94, 1.61, 15.83], [-13.43, 4.11, 15.83], [-9.59, 0.59, 16.18], [-11.99, 3.09, 16.18], [-11.03, 4.57, 16.53], [-10.55, 2.07, 16.53], [-12.47, 2.99, 17.91], [-13.9, 0.49, 17.91], [-10.55, 3.91, 19.29], [-11.03, 1.41, 19.29], [-11.99, 2.89, 19.64], [-9.59, 0.4, 19.64], [-13.43, 1.88, 19.99], [-12.94, 4.38, 19.99], [-10.07, 0.3, 21.37], [-11.5, 2.8, 21.37], [-12.95, 1.21, 22.72], [-13.45, 3.69, 22.72], [-9.6, 0.19, 23.17], [-11.99, 2.69, 23.1], [-11.07, 4.18, 23.45], [-10.57, 1.68, 23.46], [-12.52, 2.6, 24.84], [-13.84, 0.09, 24.75], [-10.66, 3.55, 26.35], [-11.13, 1.01, 26.32], [-12.06, 2.5, 26.59], [-14.4, 5.02, 26.39], [-13.57, 1.46, 26.91], [-13.12, 3.98, 26.96], [-11.76, 2.41, 28.3], [-13.74, 1.09, 42.6], [-13.75, 3.6, 42.59], [-11.42, 4.84, 42.71], [-1.68, 4.85, 42.71], [-11.2, 2.34, 41.41], [-1.9, 2.35, 41.41], [-13.74, 2.34, 40.37], [-0.82, 4.84, 40.17], [-12.28, 4.84, 40.17], [-2.95, 3.59, 39.28], [-2.95, 1.09, 39.28], [-12.25, 2.34, 38.23], [-0.85, 2.35, 38.23], [-13.74, 4.84, 38.05], [-1.91, 4.85, 37.17], [-11.19, 4.84, 37.17], [-13.75, 3.59, 35.73], [-13.74, 1.1, 35.73], [-11.38, 2.35, 35.73], [-1.72, 2.34, 35.73], [-11.17, 4.84, 34.3], [-1.91, 4.84, 34.33], [-13.74, 4.84, 33.4], [-0.82, 2.34, 33.19], [-12.26, 2.34, 33.16], [-2.95, 1.1, 32.32], [-2.96, 3.59, 32.31], [-12.23, 4.85, 31.27], [-0.89, 4.84, 31.28], [-13.77, 2.35, 30.93], [-2.12, 2.34, 30.22], [-10.97, 2.34, 30.16], [-6.55, 3.59, 42.6], [-6.55, 1.1, 42.59], [-4.23, 2.34, 42.71], [-8.87, 2.35, 42.71], [-4.01, 4.84, 41.41], [-9.1, 4.84, 41.41], [-6.55, 4.84, 40.37], [-8.02, 2.34, 40.17], [-5.08, 2.34, 40.17], [-10.15, 1.09, 39.28], [-10.15, 3.59, 39.28], [-5.06, 4.84, 38.23], [-8.04, 4.84, 38.23], [-6.55, 2.34, 38.05], [-9.1, 2.35, 37.17], [-4.0, 2.34, 37.17], [-6.55, 1.09, 35.73], [-6.55, 3.6, 35.73], [-4.19, 4.85, 35.73], [-8.92, 4.84, 35.73], [-4.0, 2.35, 34.34], [-9.11, 2.34, 34.31], [-6.55, 2.35, 33.39], [-8.01, 4.84, 33.18], [-5.1, 4.84, 33.15], [-10.13, 3.6, 32.26], [-10.13, 1.09, 32.26], [-5.04, 2.34, 31.25], [-8.07, 2.34, 31.24], [-6.58, 4.84, 30.79], [-9.34, 4.85, 30.16], [-3.82, 4.84, 30.31]], "largest_force_eV_per_A": 0.216}, "notes_on_the_results": {"warnings": ["AlF₃'s bare levels, and so the dipole, are those of its partly filled plane, and may be far from a real surface's. So may the line-up, where the crystals hardly bond."]}, "run_times": ["structure search with the learned potential PET-MAD and D3 (208 atoms): 1,539 s on 16 vCPUs (AMD EPYC).", "r²SCAN+rVV10 potentials and edges of a bulk crystal in our DFT code (8 atoms): 9 s on 16 vCPUs (AMD EPYC).", "HSE06 band edges of a bulk crystal in our DFT code (8 atoms): 10 s on 16 vCPUs (Intel Xeon).", "r²SCAN+rVV10 relaxation of a slab in our DFT code, 9 runs (64 to 208 atoms): 68 to 2,242 s each on 16 vCPUs (AMD EPYC, Intel Xeon).", "r²SCAN+rVV10 single point of a slab in our DFT code, 7 runs (64 to 208 atoms): 36 to 331 s each on 16 vCPUs (AMD EPYC, Intel Xeon)."]}